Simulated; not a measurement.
{"property": "ideal shear strength", "host": "Pd", "host_structure": "fcc", "load": "shear on (1 1 1) along [1 1 -2]", "series": ["Ideal strengths of fcc Pd", "The ideal strength of fcc crystals in shear on (1 1 1) along [1 1 -2]"], "definition": "The crystal's (1 1 1) planes, whose normal is z, are sheared evenly towards [1 1 -2], which is x, with its atoms and the other five stresses relaxed. The ideal strength is the first peak of the true stress against the engineering strain, along a path that keeps the cell's periodicity and the symmetry that the load leaves. It is an upper bound for a crystal with no defects, and real ones usually fail far below it.", "method": "r²SCAN, PBEsol and RPBE each relaxed the crystal and followed its own path, in VASP 6.6.1 (a patched build), in a cell of 1 atom with 19,683 k-points and Methfessel–Paxton smearing of 0.16 eV. All values are from plane waves to 600 eV and the PAW dataset Pd_sv_GW. Stresses were corrected for the basis's Pulay stress. An optimiser of ours relaxed whatever the load's symmetry leaves free, until what was left should change the stress by about 1% or 0.02 GPa, though a point, even the peak, can be some 6% high where the crystal is about to give way. The highest point was then nudged, within that symmetry, and relaxed again more tightly. A fall of under 2% or 0.12 GPa isn't counted as a peak. The peak is the highest calculated point, so its strain can be off by half a step, and its stress can be about 2% low. The runs had no spin, and at the highest stress a start from parallel moments found no lower state. r²SCAN's path was tested near its highest stress, and further back if it was unstable there. The test took the phonons by finite displacements (Phonopy), at the 32 wavevectors of a supercell of 32 atoms with 168 k-points, and long waves in every direction from the elastic constants under that stress. It misses instabilities at other wavevectors, and any that has healed by that strain. Wavevectors are in the conventional cell's reciprocal vectors. There is no spin–orbit coupling, zero-point motion or temperature.", "known_errors": "On the cases calculated so far, the main method missed its check against published measurements, most of them taken from abstracts or at second hand: a crystal's lowest limit in shear differed from the stress at an indenter's first pop-in by 38% (1.9 GPa) at the median of 22 crystals, and was the higher in 12, and the order was right in 83% of the pairs whose measurements differ by over 30%. In a sample of cases, a finer k-mesh with less smearing moved most peaks by under 1%, but several metals' by up to 7%. Where a curve pauses, the mesh can also decide whether that pause counts as the first peak, and so change the value severalfold. Single points in a second code, our DFT code, on the same structures gave most peak stresses within 2%, and all over 1 GPa within 6%. A metal's first slope is less certain than its peak. ", "doubts": ["r²SCAN gives the unstrained Pd moments of up to 0.46 μB, which lower it by 13 meV an atom. It isn't a ferromagnet, so that was taken as the functional's error, and its own atoms were given no moments."], "peak_stress_GPa": {"r2SCAN": 1.82, "PBEsol": 2.37, "RPBE": 1.68}, "agreement": "The methods span 0.69 GPa, or 35% of their mean size.", "strain_at_the_peak_percent": {"r2SCAN": 19.2, "PBEsol": 17.5, "RPBE": 19.0}, "how_the_path_ends": {"r2SCAN, PBEsol and RPBE": "The stress passes through a smooth peak."}, "earlier_instability": "In r²SCAN no tested phonon or long wave is clearly unstable at a strain of 17.5%, where the stress is 97% of its highest.", "peak_stress_over_modulus_under_this_load_r2SCAN": 0.064, "unstrained_crystal": {"space_group": "Fm-3m (225)", "conventional_cell_to_which_the_indices_refer": {"r2SCAN": {"a_ang": 3.91}, "PBEsol": {"a_ang": 3.876}, "RPBE": {"a_ang": 3.979}}, "modulus_under_this_load_from_the_elastic_constants_r2SCAN_GPa": 28.4, "the_same_from_a_parabola_through_the_path's_first_three_points_r2SCAN_GPa": 29.1, "structure_r2SCAN": {"cell_ang": [[-0.798, 1.382, 2.257], [-0.798, -1.382, 2.257], [1.596, 0.0, 2.257]], "atoms_ang": ["Pd 0.000 0.000 0.000"]}}, "path_r2SCAN": {"columns": ["strain_percent", "stress_GPa", "energy_meV_per_atom", "volume_change_percent", "strain_along_z_percent", "the_Pd–Pd_bond_that_stretches_most_ang"], "rows": ["0.0 | 0.0 | 0.0 | 0.0 | 0.0 | 2.765", "1.4 | 0.37 | 0.2 | 0.0 | 0.0 | 2.781", "3.5 | 0.78 | 1.4 | 0.0 | 0.1 | 2.806", "5.2 | 0.98 | 2.9 | 0.1 | 0.2 | 2.827", "7.0 | 1.07 | 4.6 | 0.1 | 0.2 | 2.848", "10.5 | 1.19 | 8.4 | 0.2 | 0.3 | 2.889", "14.0 | 1.47 | 12.8 | 0.3 | 0.4 | 2.933", "17.5 | 1.77 | 18.3 | 0.4 | 0.5 | 2.979", "18.4 | 1.81 | 19.8 | 0.5 | 0.5 | 2.99", "19.2 | 1.82 | 21.4 | 0.5 | 0.5 | 3.002", "21.0 | 1.81 | 24.5 | 0.6 | 0.5 | 3.026", "24.5 | 1.49 | 30.1 | 0.7 | 0.7 | 3.078"]}, "tests_of_stability_r2SCAN": {"columns": ["strain_percent", "lowest_phonon", "stiffness_of_the_softest_long_wave_GPa"], "rows": ["17.5 | 1.64 THz at q = (0.5, 0.5, 0.5) | 7.4"]}, "path_PBEsol_strain_percent_and_stress_GPa": "0.0 0.0; 1.4 0.49; 3.5 1.07; 7.0 1.65; 10.5 1.92; 14.0 2.15; 17.5 2.37; 21.0 2.29; 24.5 1.86", "path_RPBE_strain_percent_and_stress_GPa": "0.0 0.0; 1.4 0.35; 3.5 0.76; 7.0 1.15; 10.5 1.32; 14.0 1.48; 17.5 1.65; 19.0 1.68; 21.0 1.63; 24.5 1.36", "at_the_highest_stress_r2SCAN": {"space_group": "C2/m (12)", "stresses_xx_yy_zz_yz_xz_xy_GPa_tension_positive": [0.0, -0.01, -0.01, 0.0, 1.82, 0.0], "bonds_in_the_cell_with_their_lengths_unstrained_and_here_ang": ["1 Pd–Pd: 2.76 to 3.00", "1 Pd–Pd: 2.76 to 2.88", "4 Pd–Pd: 2.76 to 2.71"], "structure": {"cell_ang": [[-0.332, 1.441, 2.268], [-0.332, -1.441, 2.268], [1.967, 0.0, 2.268]], "atoms_ang": ["Pd 0.000 0.000 0.000"]}}, "run_times": ["r²SCAN relaxation of the crystal, in VASP (1 atoms): 197 s on 16 vCPUs (AMD EPYC).", "r²SCAN relaxations along the path, in VASP, 3 runs (1 atoms): 1,126 to 1,449 s each on 16 vCPUs (AMD EPYC, Intel Xeon).", "r²SCAN single point at the peak, and a trial of moments, in VASP (1 atoms): 1,746 s on 16 vCPUs (AMD EPYC).", "r²SCAN phonons and stiffness of the unstrained crystal, in VASP (32 atoms): 3,140 s on 32 vCPUs (Intel Xeon).", "r²SCAN phonons and stiffness of the strained crystal, in VASP (32 atoms): 9,805 s on 32 vCPUs (AMD EPYC).", "PBEsol relaxation of the crystal, in VASP (1 atoms): 32 s on 16 vCPUs (AMD EPYC).", "PBEsol relaxations along the path, in VASP, 2 runs (1 atoms): 621 to 1,303 s each on 16 vCPUs (AMD EPYC).", "RPBE relaxation of the crystal, in VASP (1 atoms): 26 s on 16 vCPUs (AMD EPYC).", "RPBE relaxations along the path, in VASP (1 atoms): 1,262 s on 16 vCPUs (AMD EPYC)."]}